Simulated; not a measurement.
{"formula": "Ti3Ru4Zn", "space_group": "R-3m", "property": "Bader charges", "method": {"name": "r²SCAN, with Bader's analysis of the density", "program": "our DFT code", "known_error": "In our tests on over 100 crystals, our DFT code's and VASP's mean charges of an element differed by 0.01 e in the median, and by about 0.3 e at most, in perchlorates, where our DFT code's match a calculation with all the electrons."}, "notes": ["Sites are numbered by element in the order of the structure's list, and are given only where an element's atoms differ by 0.05 e or more.", "A Bader charge is not an oxidation state: in a salt it's usually smaller, and in an alloy it also counts how the atoms share the space.", "Our own script averages the atoms' charges, and gives any maximum of the density on a bond between two like atoms of a non-metal or metalloid to those atoms.", "Electrons between the atoms, as in an electride, count as an atom's unless the density has a maximum there."], "structure": {"cell": {"a": 4.319, "c": 20.926}, "sites": [["Ti", "3a", 0, 0, 0], ["Ti", "6c", 0, 0, 0.2447], ["Ru", "6c", 0, 0, 0.1216], ["Ru", "6c", 0, 0, 0.3742], ["Zn", "3b", 0, 0, 0.5]], "relaxed_in": "r²SCAN", "starting_structure": "a guess, made by putting other elements into another crystal's structure, and relaxing or resizing it with learned potentials"}, "values": {"mean_charges_e": {"Ti": 1.44, "Ru": -1.12, "Zn": 0.17}, "charges_of_unlike_sites_e": {"Ru1": -1.08, "Ru2": -1.16}, "mean_basin_volumes_Å3": {"Ti": 9.0, "Ru": 18.5, "Zn": 11.5}}, "ground_state": {"method": "r²SCAN", "program": "our DFT code", "energy_above_hull_meV_per_atom": 4, "magnetic_order": "none"}, "run_times": {"this_property": ["Our DFT code, r²SCAN single point with Bader charges (8 atoms, 864 k-points): 24 s on 4 vCPUs (AMD EPYC)."]}}